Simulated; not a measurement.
{"formula": "Ra2MgMoO6", "space_group": "Fm-3m", "property": "Bader charges", "method": {"name": "r²SCAN, with Bader's analysis of the density", "program": "our DFT code", "known_error": "In our tests on over 100 crystals, our DFT code's and VASP's mean charges of an element differed by 0.01 e in the median, and by about 0.3 e at most, in perchlorates, where our DFT code's match a calculation with all the electrons."}, "notes": ["A Bader charge is not an oxidation state: in a salt it's usually smaller, and in an alloy it also counts how the atoms share the space.", "Our own script averages the atoms' charges, and gives any maximum of the density on a bond between two like atoms of a non-metal or metalloid to those atoms.", "The values leave out spin–orbit coupling.", "The remaining notes are on the crystal's structure and ground state.", "Nearly all the compounds of Ra from which the hull is built are copies of like elements' compounds, so a missing competing phase is likelier than usual.", "The gap in r²SCAN is typically 20 to 30% too narrow, by our tests."], "structure": {"cell": {"a": 8.227}, "sites": [["Ra", "8c", 0.25, 0.25, 0.25], ["Mg", "4a", 0, 0, 0], ["Mo", "4b", 0.5, 0.5, 0.5], ["O", "24e", 0.2643, 0, 0]], "relaxed_in": "r²SCAN", "starting_structure": "a guess, made by putting other elements into another crystal's structure, with its cell estimated from like compounds, by learned potentials and a fit to DFT's volumes"}, "values": {"mean_charges_e": {"Ra": 1.63, "Mg": 1.77, "Mo": 2.81, "O": -1.31}, "mean_basin_volumes_Å3": {"Ra": 23.5, "Mg": 5.0, "Mo": 8.4, "O": 13.1}}, "ground_state": {"method": "r²SCAN", "program": "our DFT code", "energy_above_hull_meV_per_atom": 0, "magnetic_order": "none"}, "run_times": {"this_property": ["Our DFT code, r²SCAN single point with Bader charges (10 atoms, 7×7×7 k-mesh): 17 s on 4 vCPUs (Intel Xeon)."]}}